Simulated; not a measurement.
{"formula": "Li4RaB2N4", "space_group": "C2/c", "property": "orbital make-up of the electronic states", "method": {"name": "r²SCAN, with Löwdin's projections of the states", "program": "our DFT code", "known_error": "In our tests on 61 crystals, our DFT code and VASP agreed within 0.05 eV on a centre and 1 point on a share nine times in ten, but another choice of orbitals often changes a share by 10 to 60% of itself, and typically moves a centre by 0.1 eV, or by 0.3 for an early metal's d and 0.7 for a metal's p."}, "notes": ["Our DFT code projects the states on free atoms' orbitals, made orthogonal by Löwdin's method, and our own script averages over energy, so counts and shares are approximate.", "A shell's centre is the mean energy of the middle 80% of its filled states, over all its element's atoms, and its marks are the means around their 10% and 90% points. Its count includes its share of the bonds, so a formally empty shell has one too.", "What a shell has below the lowest energy that is counted, as in the 2s bands of N, O and F, is left out, so its count can be short.", "Energies are from the valence-band top, and states are counted down to −12 eV. A shell may have gaps between its marks, so its centre is a mean and needn't be a level. Weight in a distant band can pull a mark far out, and the centre too.", "The shares of the highest filled and the lowest empty state are means over any states that are degenerate with them. Those within 0.3 eV can differ, since a flatter band nearby can outweigh that state.", "The empty d shell of Ra is projected on for the shares, and not for the counts.", "The d shell of Ra is wide enough to take in part of the neighbours' states, so its weight in the filled states can be too high.", "The values leave out spin–orbit coupling.", "The remaining notes are on the crystal's structure and ground state.", "Nearly all the compounds of Ra from which the hull is built are copies of like elements' compounds, so a missing competing phase is likelier than usual.", "The gap in r²SCAN is typically 20 to 30% too narrow, by our tests."], "caution": "Some of these results are doubtful; see the notes after them.", "values": {"filled_shells": {"B 2p": {"electrons_per_atom": 1.6, "centre_eV": -3.23, "lower_mark_eV": -5.5, "upper_mark_eV": -2.5}, "N 2p": {"electrons_per_atom": 4.5, "centre_eV": -2.4, "lower_mark_eV": -4.4, "upper_mark_eV": -0.5}}, "shares_within_0.3_eV_of_the_valence_band_top_percent": {"N 2p": 94, "Ra 6d": 1, "the rest": 5}, "shares_within_0.3_eV_of_the_conduction_band_bottom_percent": {"Ra 6d": 6, "N 2p": 5, "B 2p": 3, "the rest": 86}, "shares_of_the_highest_filled_state_percent": {"N 2p": 96, "the rest": 4}, "shares_of_the_lowest_empty_state_percent": {"N 2p": 3, "Ra 6d": 2, "B 2p": 2, "the rest": 93}}, "structure": {"cell": {"a": 8.2, "b": 8.133, "c": 8.113, "beta": 105.4}, "sites": [["Li", "8f", 0.082, 0.0902, 0.1225], ["Li", "8f", 0.1328, 0.3043, 0.3783], ["Ra", "4e", 0, 0.686, 0.25], ["B", "8f", 0.2245, 0.4465, 0.0952], ["N", "8f", 0.1198, 0.3339, 0.1284], ["N", "8f", 0.1698, 0.0581, 0.4401]], "relaxed_in": "r²SCAN", "starting_structure": "a guess, made by putting other elements into another crystal's structure, with its cell estimated from like compounds, by learned potentials and a fit to DFT's volumes"}, "ground_state": {"method": "r²SCAN", "program": "our DFT code", "energy_above_hull_meV_per_atom": 0, "magnetic_order": "none"}, "notes_on_the_results": {"notes": ["The rest of the states lies in shells that aren't named, such as most elements' outer s, or in no orbital, as between the atoms. At the conduction-band bottom it is so large that the named shells are a poor description. Most metals' empty p shells aren't projected on, so their neighbours' counts and shares take in part of that weight.", "The remaining notes are on the crystal's structure and ground state.", "The crystal's relaxation moved far from the starting structure.", "The crystal's relaxation began in space group P-1 with 22 atoms in the primitive cell, and ended within 0.03 Å of the higher symmetry of space group C2/c."]}, "run_times": {"this_property": ["Our DFT code, r²SCAN single point with density of states, 2 runs (22 atoms, 100 k-points, 700-point k-mesh for the density of states): 46 to 77 s each on 16 vCPUs.", "Of these, the runs added for the analysis of the shells (methods run: r²SCAN) used 12 vCPU-minutes.", "Of these, the runs added for the analysis of the band edges (methods run: r²SCAN) used 21 vCPU-minutes.", "A calculation may also rest on runs that weren't added for it."]}}